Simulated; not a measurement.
{"formula": "Mg4Zn3Sb2O12", "space_group": "C2/c", "property": "effective masses", "method": {"name": "r²SCAN without spin–orbit coupling or phonons, as the bare bands' conductivity masses, averaged over each edge's carriers at 300 K", "program": "The DFT code and BoltzTraP2 26.3.1", "known_error": "We have no test on bands as narrow as its holes', whose masses depend strongly on the functional, and whose real carriers often hop as small polarons, while in our tests the electrons' masses of 12 semiconductors were 8% off HSE06's."}, "notes": ["A carrier's mass is the harmonic mean over directions.", "The distance to the next band is the least at one k-point, among the states within 0.1 eV of the edge.", "The remaining notes are on the crystal's structure and ground state.", "The gap of an oxide of Zn, Cd, In or tetravalent Sn in r²SCAN is often half the real one."], "values": {"electron_mass_mₑ": 0.32, "electron_masses_by_direction_mₑ": {"at 19° from [101]": 0.33, "across that direction": 0.32}, "electron_density_of_states_mass_mₑ": 0.32, "effective_density_of_conduction_states_at_300_K_per_cm3": 4.5e+18, "conduction_bottom_at": "Γ", "distance_to_the_next_conduction_band_eV": 1.31, "hole_mass_mₑ": 4.3, "hole_masses_by_direction_mₑ": {"at 5° from a": 2.9, "along b": 3.1, "at 5° from the normal to the ab plane": 27}, "hole_density_of_states_mass_mₑ": 13, "effective_density_of_valence_states_at_300_K_per_cm3": 1.1e+21, "valence_top_at": "Γ", "distance_to_the_next_valence_band_eV": 0.0}, "structure": {"cell": {"a": 8.561, "b": 8.569, "c": 13.384, "beta": 107.31}, "sites": [["Mg", "4a", 0, 0, 0], ["Mg", "4c", 0.25, 0.25, 0], ["Mg", "8f", 0.0786, 0.2415, 0.1621], ["Zn", "4e", 0, 0.8594, 0.25], ["Zn", "8f", 0.156, 0.3564, 0.5749], ["Sb", "8f", 0.1729, 0.4947, 0.3361], ["O", "8f", 0.0181, 0.2341, 0.0074], ["O", "8f", 0.0737, 0.4924, 0.1757], ["O", "8f", 0.0989, -0.0011, 0.6676], ["O", "8f", 0.1567, 0.2654, 0.3268], ["O", "8f", 0.1766, 0.2751, 0.8364], ["O", "8f", 0.2471, 0.4984, 0.9898]], "relaxed_in": "r²SCAN", "starting_structure": "a guess, made by putting other elements into another crystal's structure, and relaxing or resizing it with learned potentials"}, "ground_state": {"method": "r²SCAN", "program": "dft", "energy_above_hull_meV_per_atom": 2, "magnetic_order": "none"}, "run_times": {"this_property": ["r²SCAN single point with band energies, 6 runs (42 atoms, 24 k-points): from 14 s (bands at 39 k-points) to 2.1 min (bands at 320 k-points) on 16 vCPUs, summing to 6.2 min.", "BoltzTraP2, band interpolation and Boltzmann transport (42 atoms, 11 bands, 579 irreducible k-points): 18 s on 4 vCPUs (AMD EPYC).", "Together these used 1.7 vCPU-hours."]}}